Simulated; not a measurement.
{"property": "nucleation of a metal on a surface: a small cluster, flat against heaped", "metal": "Al", "atoms": 6, "substrate": "α-cristobalite SiO₂(101) with 2.4 OSiMe₃ and 2.4 OH per nm²", "series": ["Al clusters on α-cristobalite SiO₂(101) with 2.4 OSiMe₃ and 2.4 OH per nm², by the number of atoms", "Clusters of 6 atoms on α-cristobalite SiO₂(101) with 2.4 OSiMe₃ and 2.4 OH per nm², by the metal", "Clusters of 6 Al atoms, by the substrate"], "slab": "The slab was cut from the bulk crystal, with two sheets of tetrahedra. Its lowest layers are held at the bulk's places, and their cut bonds are capped with H. Its top was annealed with the learned potential PET-MAD-S 1.6, and r²SCAN+rVV10 then chose among several forms. SiMe₃ took the place of H in half of the silanols. Its cell has 160 atoms. The groups are crowded, and this is one of several ways to place them.", "method": "Plane-wave PAW DFT, with a dipole correction, a 2×2 k-mesh and 0.03 eV of Gaussian smearing, from which the energies are extrapolated to none. r²SCAN+rVV10 (cutoff 570 eV) chose the structures. PBEsol (510 eV) and rev-vdW-DF2 (510 eV) relaxed those again wherever they give a value, with no wider search. All are on r²SCAN+rVV10's lattice. HSE06+D3(BJ) (510 eV) gives single points on r²SCAN+rVV10's structures. In the DFT code each final energy had a search for lower electronic states with collinear spins, which doesn't try every magnetic order. There is no spin–orbit, zero-point or thermal term, and no vibrations were calculated. The free atom is in each method's lowest state, which needn't be the real atom's.", "search": "The learned potentials PET-MAD-S v1.6.0 and PET-OMat-S v1.0.0 (with D3) and a third one relaxed 638 random, grown and altered starts, some of them as deep as the lone adatom, and any that split or came within 4.3 Å of its periodic image was dropped. r²SCAN+rVV10 at 450 eV on a 1×1 k-mesh shifted off Γ began to relax 44 of their low structures, and went on with 10, of which 5 had the full settings. A potential also chose some of the relaxations' steps, but every structure here ends on DFT's own forces (at most 0.06 eV/Å, or 0.08 in the other relaxed methods).", "definitions": "A cluster is heaped if an atom sits on top of others, or stands over 1.2 Å above one and clearly further from the slab, so an upright one counts. Any other is called flat, and can be tilted, puckered or even three-dimensional. Either may be a saddle. One under which a bond of the slab has parted counts apart, as reacted. Reactions, alloying and defects weren't searched for. But for their difference, the energies are of the lower of flat and heaped, and a positive binding is a gain.", "known_errors": "This method missed our own marks against measurements. In r²SCAN+rVV10, dimers' binding on metals had a median error of 47% (0.09 eV; always guessing the measured median gives 34%), too strong in 6 of 14, with the right sign in 10 of 11 changes over 0.1 eV. Lone atoms' binding, nearly all on metals, had a median error of 26% (0.53 eV; always guessing the measured median gives 15%), too strong in 21 of 26, with the right sign in 48 of 62 changes over 0.1 eV. Whether the flat cluster of six is the lower gave the observed wetting in 50 of 59 pairs, and wrongly said 'wets' in 9 and 'does not wet' in 0, while guessing that metals alone are wetted gets 50. No nitride, silica or passivated face was among these. A search of twice the effort from another seed, on 25 random pairs of this sort, ended over 0.1 eV lower for 8 of 129 structures and as much higher for 1 (by at most 1.2 eV, or 11% of that one's binding against free atoms). It found 6 forms that the first hadn't, and missed 3. With a denser mesh (and a metal one layer thicker) or a wider sheet, the binding per atom of 12 clusters of four against free atoms moved by at most 0.09 eV (2%). Heaped less flat moved by at most 0.11 eV (10% of its mean size), but for one case whose new search missed the lowest heap, by 2.0 eV.", "doubts": ["Some of these results are doubtful; see the notes after them."], "note": "Its flat form's atoms differ in height by 1.0 Å, so that form isn't a level layer. Its heaped form reaches 3.6 Å deeper than the flat one, into the surface or a hollow of it, and so isn't a mound on top.", "energies_eV": {"heaped less flat, for the whole cluster (positive if flat is lower)": {"r²SCAN+rVV10": -1.07, "PBEsol": -0.96, "rev-vdW-DF2": -0.75, "HSE06+D3(BJ)": -1.05}, "binding per atom, against lone adatoms": {"r²SCAN+rVV10": 1.36, "PBEsol": 1.48, "rev-vdW-DF2": 1.19, "HSE06+D3(BJ)": 1.14}, "binding of the last atom, against a lone adatom": {"r²SCAN+rVV10": 2.12, "PBEsol": 2.43, "rev-vdW-DF2": 1.83}, "energy per atom over the bulk metal": {"r²SCAN+rVV10": 1.57, "PBEsol": 1.57, "rev-vdW-DF2": 1.37}, "binding per atom, against free atoms": {"r²SCAN+rVV10": 2.17, "PBEsol": 2.24, "rev-vdW-DF2": 1.97, "HSE06+D3(BJ)": 2.11}, "binding against two clusters, of 4 and 2 atoms": {"r²SCAN+rVV10": 3.26, "PBEsol": 3.53, "rev-vdW-DF2": 2.88, "HSE06+D3(BJ)": 2.84}, "binding against two clusters, of 3 and 3 atoms": {"r²SCAN+rVV10": 3.32, "PBEsol": 3.76, "rev-vdW-DF2": 3.04}}, "agreement_on_the_sign": {"heaped less flat, for the whole cluster (positive if flat is lower)": "all 4 methods agree", "binding per atom, against lone adatoms": "all 4 methods agree"}, "reacted_over_the_lowest_intact_in_r²SCAN+rVV10_eV": -3.7, "structures_in_r²SCAN+rVV10": {"surface_cell_ang": [[12.86, 0.0], [-2.05, 12.69]], "flat": {"shape": "three-dimensional", "raised_atoms": 0, "distances_between_neighbours_ang": [2.48, 2.49, 2.52, 2.54, 2.57, 2.57, 2.68, 2.87, 2.88], "each_atom's_nearest_in_the_slab_ang": ["H 3.21", "H 3.41", "H 3.06, H 3.21, H 3.42", "H 3.21", "H 3.33", "H 3.12, H 3.21, H 3.37"], "heights_over_the_clean_slab's_highest_atom_but_H_ang": [2.84, 2.99, 3.03, 2.07, 2.77, 2.09], "largest_move_of_a_slab_atom_but_H_ang": 0.32, "atoms'_Hirshfeld_moments_muB": [0.1, -0.1, -0.2, -0.2, 0.2, 0.2], "moment_of_the_cell_muB": 0.0, "highest_filled_and_lowest_empty_level_on_the_mesh_from_the_vacuum_eV": [-4.75, -3.76], "binding_within_the_cluster_lifted_off_and_frozen_eV": 11.45, "binding_of_that_frozen_cluster_to_the_slab_eV": 0.51, "distance_to_its_periodic_image_ang": 6.6, "atoms_from_its_middle_ang": ["Al 1.02 0.89 0.21", "Al -0.99 -0.86 0.36", "Al 0.16 -3.16 0.40", "Al 1.68 -1.38 -0.56", "Al -0.15 3.18 0.14", "Al -1.72 1.33 -0.54"], "nearest_slab_atoms_ang": ["H -2.07 -3.61 -1.64", "H -4.17 1.64 -2.46", "H -0.62 -4.00 -2.60", "H 1.23 0.68 -2.98", "H -1.50 -0.71 -3.01", "H 1.12 4.24 -2.75", "H -3.79 -0.05 -2.82", "H 1.05 -5.69 -1.72", "H -0.73 5.39 -2.40", "H 3.20 2.81 -1.62", "H 1.46 -3.18 -3.53"]}, "heaped": {"shape": "three-dimensional", "raised_atoms": 4, "distances_between_neighbours_ang": [2.49, 2.49, 2.52, 2.53, 2.54, 2.55, 2.59, 2.65, 2.7, 3.04], "each_atom's_nearest_in_the_slab_ang": ["H 2.77, H 3.14", "O 1.96", "H 2.94, H 3.28, H 3.36", "H 2.76, H 2.83, H 3.08", "H 3.36", "H 4.10"], "heights_over_the_clean_slab's_highest_atom_but_H_ang": [-0.96, -1.58, 0.39, 0.72, 1.43, 2.39], "largest_move_of_a_slab_atom_but_H_ang": 2.92, "atoms'_Hirshfeld_moments_muB": [0.0, 0.0, 0.0, 0.0, 0.0, 0.0], "moment_of_the_cell_muB": 0.0, "highest_filled_and_lowest_empty_level_on_the_mesh_from_the_vacuum_eV": [-4.1, -3.08], "binding_within_the_cluster_lifted_off_and_frozen_eV": 12.09, "binding_of_that_frozen_cluster_to_the_slab_eV": 0.93, "distance_to_its_periodic_image_ang": 9.8, "atoms_from_its_middle_ang": ["Al 0.55 -1.40 -1.35", "Al -0.17 0.94 -1.98", "Al -1.83 0.81 0.00", "Al 0.78 1.13 0.32", "Al 1.43 -1.17 1.03", "Al -0.76 -0.32 1.99"], "nearest_slab_atoms_ang": ["O -0.44 1.80 -3.72", "H -0.59 2.77 -3.66", "H 2.41 3.33 -0.03", "H -0.75 -3.65 -0.41", "H 3.47 1.90 -0.06", "H -4.36 -0.03 -1.26", "H 0.63 4.01 -0.78", "H -2.53 -1.83 -1.82", "H 3.77 -0.99 -1.38", "C 3.43 2.98 -0.22", "Si -0.58 1.08 -5.25", "H -2.39 3.86 -1.29", "H 1.27 -4.66 -0.89", "O 2.99 -1.51 -3.71"]}, "reacted": {"shape": "three-dimensional", "distances_between_neighbours_ang": [2.48, 2.51, 2.53, 2.58, 2.61, 2.64, 2.67, 2.77, 2.77, 2.86, 2.91, 3.21], "each_atom's_nearest_in_the_slab_ang": ["H 2.67, H 2.90, H 3.06", "O 1.71, H 1.95", "H 1.85", "O 1.71, H 1.88", "H 3.44", "H 1.58"], "heights_over_the_clean_slab's_highest_atom_but_H_ang": [-1.4, -2.1, 0.02, -1.82, 0.57, -1.22], "slab_bonds_parted": {"H–O": 2}, "largest_move_of_a_slab_atom_but_H_ang": 2.64, "atoms'_Hirshfeld_moments_muB": [-0.1, 0.0, 0.1, -0.1, 0.2, 0.0], "moment_of_the_cell_muB": 0.0, "highest_filled_and_lowest_empty_level_on_the_mesh_from_the_vacuum_eV": [-4.4, -3.39], "distance_to_its_periodic_image_ang": 9.0, "atoms_from_its_middle_ang": ["Al -0.71 -1.16 -0.41", "Al 1.81 -1.52 -1.11", "Al 1.65 -0.24 1.02", "Al 0.26 1.29 -0.83", "Al -0.63 0.91 1.56", "Al -2.38 0.72 -0.23"], "nearest_slab_atoms_ang": ["H -3.79 1.37 -0.55", "O 2.97 -1.93 -2.29", "O 0.22 1.64 -2.50", "H 1.91 0.39 -0.70", "H -0.95 -3.27 1.22", "H -3.35 -2.23 0.11", "H 4.39 -0.16 -1.69", "H 4.46 0.43 -0.03", "O 0.71 -0.57 -3.84", "Si 0.03 0.91 -3.91", "H 1.74 -4.35 0.30", "H 1.00 -4.57 -1.29", "H 3.78 2.08 1.54", "H -5.33 0.40 1.01", "H 2.30 2.92 1.10", "Si 3.43 -2.36 -3.77", "H 2.75 -4.71 -1.10"]}}, "states_in_HSE06+D3(BJ)": {"flat": {"moment_of_the_cell_muB": 0.0, "highest_filled_and_lowest_empty_level_on_the_mesh_from_the_vacuum_eV": [-4.86, -3.63]}, "heaped": {"moment_of_the_cell_muB": 0.0, "highest_filled_and_lowest_empty_level_on_the_mesh_from_the_vacuum_eV": [-4.22, -2.88]}, "clean slab": {"band_edges_from_the_vacuum_on_a_2x2_mesh_through_Gamma_eV": [-7.51, -0.78]}, "D3's_part_of_heaped_less_flat_which_can_jump_with_coordination_eV": -0.46}, "lone_adatom": {"binding_against_the_free_atom_eV": {"r²SCAN+rVV10": 0.81, "PBEsol": 0.76, "rev-vdW-DF2": 0.78, "HSE06+D3(BJ)": 0.97}, "in_r²SCAN+rVV10": {"each_atom's_nearest_in_the_slab_ang": ["O 2.15"], "heights_over_the_clean_slab's_highest_atom_but_H_ang": [-1.72], "largest_move_of_a_slab_atom_but_H_ang": 0.71, "bader_charge_e": 0.28, "atoms'_Hirshfeld_moments_muB": [0.6], "moment_of_the_cell_muB": 1.0, "highest_filled_and_lowest_empty_level_on_the_mesh_from_the_vacuum_eV": [-2.9, -1.49]}}, "free_atom's_unpaired_electrons": {"r²SCAN+rVV10": 1.0, "PBEsol": 1.0, "rev-vdW-DF2": 1.0, "HSE06+D3(BJ)": 1.0}, "bulk_metal_cohesive_energy_eV": {"r²SCAN+rVV10": 3.74, "PBEsol": 3.81, "rev-vdW-DF2": 3.35}, "clean_slab_in_r²SCAN+rVV10": {"band_edges_from_the_vacuum_on_a_2x2_mesh_through_Gamma_eV": [-6.86, -0.93]}, "other_runs": "Those of the lone adatom, the clean slab and the other references are in this pair's record of two atoms, and each smaller cluster's in its own.", "notes_on_the_results": {"doubts": ["Under the lone adatom, a slab atom over 4.5 Å away moved by 0.6 Å, so its energy may include a change of the surface itself.", "The lone adatom lies 1.7 Å below the slab's highest atom but H, and so in the surface or a hollow of it.", "Under the heaped cluster of 5, a slab atom over 4.5 Å away moved by 1.2 Å, so its energy may include a change of the surface itself.", "An atom of the heaped cluster of 5 lies 1.5 Å below the slab's highest atom but H, and so in the surface or a hollow of it.", "Under the heaped cluster, a slab atom over 4.5 Å away moved by 2.3 Å, so its energy may include a change of the surface itself.", "An atom of the heaped cluster lies 1.6 Å below the slab's highest atom but H, and so in the surface or a hollow of it.", "In r²SCAN+rVV10 the lone adatom has sunk into the surface, while 4 of the 6 atoms of the cluster that the energies use lie over 1.5 Å higher. So its bindings against lone adatoms include the cost of bringing those up, and don't say how atoms bind when they meet on top of the surface.", "With 3, 4, 5 and 6 Al a reacted structure lies lower in r²SCAN+rVV10, so the intact ones that the energies use are only metastable."]}, "run_times": ["relaxations with a learned potential, and not DFT, 5 runs (166 atoms): 1 to 38 s each on one shared H100.", "search for a cluster's structures on the learned potential PET-MAD-S v1.6.0 (166 atoms): 1,727 s on 8 vCPUs (Intel Xeon).", "search for a cluster's structures on the learned potential PET-OMat-S v1.0.0 (166 atoms): 1,567 s on 8 vCPUs (Intel Xeon).", "r²SCAN+rVV10 points of a first look at a cluster, in the DFT code, 10 runs (166 atoms): 13 to 24 s each on one H100.", "r²SCAN+rVV10 points of a first look at a cluster (first steps chosen on PET-OMat-S v1.0.0, corrected to them), in the DFT code, 20 runs (166 atoms): 20 to 42 s each on one H100.", "r²SCAN+rVV10 points of a first look at a cluster (first steps chosen on PET-MAD-S v1.6.0, corrected to them), in the DFT code, 14 runs (166 atoms): 21 to 43 s each on one H100.", "r²SCAN+rVV10 points that relax a cluster, in the DFT code, 6 runs (166 atoms): 12 to 19 s each on one H100.", "r²SCAN+rVV10 points that relax a cluster (first steps chosen on PET-MAD-S v1.6.0, corrected to them), in the DFT code, 3 runs (166 atoms): 31 to 88 s each on one H100.", "r²SCAN+rVV10 points that relax a cluster, with the search for lower states, in the DFT code, 2 runs (166 atoms): 38 to 56 s each on one H100.", "r²SCAN+rVV10 points that relax a cluster, with the search for lower states (first steps chosen on PET-MAD-S v1.6.0, corrected to them), in the DFT code, 3 runs (166 atoms): 41 to 118 s each on one H100.", "search for a cluster's structures at the lone adatom's depth, on the learned potential PET-MAD-S v1.6.0, 3 runs (166 atoms): 824 to 1,127 s each on 16 vCPUs (AMD EPYC).", "search for a cluster's structures at the lone adatom's depth, on the learned potential PET-OMat-S v1.0.0, 3 runs (166 atoms): 497 to 934 s each on 16 vCPUs (AMD EPYC, Intel Xeon).", "r²SCAN+rVV10 points that relax a cluster (first steps chosen on PET-OMat-S v1.0.0, corrected to them), in the DFT code (166 atoms): 65 s on one H100.", "PBEsol points that relax a cluster, with the search for lower states, in the DFT code (166 atoms): 37 s on one H100.", "rev-vdW-DF2 points that relax a cluster, with the search for lower states, in the DFT code (166 atoms): 54 s on one H100.", "HSE06+D3(BJ) single point of a cluster on its slab, with the search for lower states, in the DFT code, 2 runs (166 atoms): 58 to 128 s each on one H100.", "r²SCAN+rVV10 single points of a cluster lifted off its slab, with the search for lower states, in the DFT code, 2 runs (6 atoms): 17 to 20 s each on one H100.", "PBEsol points that relax a cluster, with the search for lower states (first steps chosen on PET-MAD-S v1.6.0, corrected to them), in the DFT code (166 atoms): 49 s on one H100.", "rev-vdW-DF2 points that relax a cluster, with the search for lower states (first steps chosen on PET-MAD-S v1.6.0, corrected to them), in the DFT code (166 atoms): 51 s on one H100."]}